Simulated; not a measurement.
{"material": "P-3m1 Ag₂F(10-10) on I-43m Li₃NbO₄(100)", "family": "metals on semiconductors and insulators", "design": {"substrate": "Li3NbO4", "film": "Ag2F", "fit": 1}, "method": "One abrupt interface between two stoichiometric slabs in vacuum, at 0 K, with the film strained to the substrate. Indices are on the axes of each space group's standard setting. Each crystal was relaxed beforehand in r²SCAN+rVV10 in VASP. The learned potential PET-MAD ranked its faces and endings, and with D3 chose the arrangement, and but for magnetic metals and some other magnets set the film's thinning and inner displacements and each slab's far face, which DFT holds as they are. r²SCAN+rVV10 in our DFT code (PAW, 480 eV, dipole correction) relaxed up to 6 Å on each side of the interface, and the same atoms of each slab alone, for up to three pairs of endings. The values are those of the pair with the highest work of separation less the cost of its two cuts, which is the potential's less what the bare slabs gain in DFT. Band edges are those of the unstrained bulk crystals in HSE06, plus any spin–orbit shift from r²SCAN in VASP, lined up by the atoms' potentials in each slab's middle, and followed to the interface along any field there.", "check_against_measurements": {"summary": "The barriers were compared with published measurements on 249 pairs, whatever face was measured and with a pair's two barriers related by its measured gap, and were 0.45 eV off for electrons and 0.53 for holes (root mean square), with the largest misses on wide gaps. Their differences between two substrates under one metal beat predicting none, though for electrons only narrowly without the gaps of over 5 eV, but those between two metals on one substrate didn't: they were 0.44 eV off against 0.38, though 70% of those measured at 0.2 eV or more had the right sign. The works were compared with those of 62 pairs, mostly from liquid drops on ceramics or glass and then raised by 28% (the median by which the solid metals' calculated surface energies exceed their liquids' measured surface tensions), and were 0.76 J/m² too high on average, most of all on nitrides, SiC and diamond, and their differences were worse than predicting none (1.04 against 0.54 J/m²). The dipole is unchecked. Where two metals' barriers were calculated to differ by 0.65 eV or more, the measured difference was typically a third of that, so a ranking of metals is the calculation's, and may not hold in real contacts. The 25 electron barriers that were calculated at 0.6 eV or less, with 1.5 eV or more for holes, were 0.5 eV too low on average. About a fifth of the library was added after this comparison: most of its magnets, ordered alloys and semimetals, every crystal of over 24 atoms, and those with Pr, Nd or a noble gas. Eleven electron barriers with those metals, seven of them Cr's, were then 0.77 eV off, or 0.43 without Cr on BN, which was 2.2 eV too low. Three more were stopped unfinished.", "properties": {"electron barrier": {"bar": "missed, with an error in a change of substrate of 0.63 eV, against a bar of 0.40 and 1.31 for predicting no change", "least_change_taken_as_resolved": "0.65 eV"}, "hole barrier": {"bar": "missed, with an error in a change of substrate of 0.80 eV, against a bar of 0.40 and 1.71 for predicting no change", "least_change_taken_as_resolved": "0.8 eV"}}, "failed": {"a barrier's change between two metals on one substrate": "an error of 0.44 eV, against a bar of 0.40 and 0.38 for predicting no change", "work of separation": "an error in a change of 1.04 J/m², against a bar of 0.45 and 0.54 for predicting no change"}}, "known_limit": "Against measurements of liquid metals on crystals with a gap, this method's works of separation did worse than predicting no change. They are those of ideal, clean faces, and can be many times the measured ones, above all on diamond, SiC and nitrides.", "warnings": ["Only those faces of Li₃NbO₄ that have small cells were tried, so it may have one of lower energy.", "Nothing tests how far the two crystals would react in time, or whether this interface could be grown. Other faces, endings or oxygen contents can give very different values."], "caution": "Some of these results are doubtful; see the notes after them.", "substrate": {"formula": "Li3NbO4", "space_group": "I-43m", "lattice_lengths_A": [8.359, 8.359, 8.359], "face": "(100)", "cells_in_the_ending": 1, "outer_planes_before_relaxing": "Li₆Nb₂O₈, Li₆Nb₂O₈ at 2.3 Å", "on_the_relaxed_bare_face": "each element's outermost atom lies at a depth of 0.0 Å for O, 0.1 Å for Li and 0.4 Å for Nb", "hse06_gap_eV": 5.48, "r2scan_rvv10_gap_without_spin_orbit_coupling_eV": 4.44, "spin_orbit_coupling_included": true, "bare_ionisation_energy_eV": 7.31, "bare_electron_affinity_eV": 1.83}, "film": {"formula": "Ag2F", "space_group": "P-3m1", "lattice_lengths_A": [2.97, 2.97, 5.714], "face": "(10-10)", "cells_in_the_ending": 1, "outer_planes_before_relaxing": "Ag, F at 0.9 Å, Ag at 1.7 Å, Ag at 2.6 Å", "on_the_relaxed_bare_face": "each element's outermost atom lies at a depth of 0.0 Å for F and 0.2 Å for Ag", "note": "The lattice lengths are the unstrained crystal's, and the bare levels the strained film's.", "bare_work_function_eV": 5.03}, "fit": "4 cells of Ag₂F(10-10) on 1 of Li₃NbO₄(100), with [2-423] along [001], in 69.9 Å² and 220 atoms; the film is strained by +3.5% and −0.5% in the plane and −1.7% along its normal", "values": {"electron_barrier_eV": 2.7, "hole_barrier_eV": 2.78, "work_of_separation_J_per_m2": 1.23, "shortest_distance_across_A": 1.88, "interface_dipole_eV": 0.5}, "standard_errors": {}, "definitions": {"electron_barrier_eV": "The substrate's conduction edge less the Fermi level.", "hole_barrier_eV": "The Fermi level less the substrate's valence edge.", "work_of_separation_J_per_m2": "The energy to part the interface into two relaxed slabs, with the film still strained.", "shortest_distance_across_A": "The shortest distance between an atom of the substrate and one of the film.", "interface_dipole_eV": "How far joining raises the film's levels against the substrate's, from where a common vacuum level puts them."}, "search": ["the learned potential PET-MAD, with D3's dispersion, relaxed 32 placings, and has a work of separation of 1.29 J/m² for this one", "Li₃NbO₄ ends, before relaxing and in one cell of its face, in Li₆Nb₂O₈, Li₆Nb₂O₈ at 2.3 Å", "Ag₂F ends, before relaxing and in one cell of its face, in Ag, F at 0.9 Å, Ag at 1.7 Å, Ag at 2.6 Å"], "other_endings": [], "bonding": "shortest distance across 1.88 Å (F–Li, the film's atom first); contacts within 1.17 times their covalent radii and 0.7 Å of both atoms' shortest: F–Li 2.9 per nm² at 1.88 Å, F–Nb 2.9 per nm² at 2.21 Å, Ag–O 5.7 per nm² at 2.24–2.32 Å, Ag–Li 8.6 per nm² at 2.86–2.98 Å", "structure": {"cell_A": [[8.359, 0.0, 0.0], [0.0, 8.359, 0.0], [0.0, 0.0, 46.08]], "symbols": "Li Li O O Li Li Li Li O O O O O O Nb Nb Nb Nb O O O O O O Li Li Li Li O O Li Li Li Li O O Li Li Li Li O O O O O O Nb Nb Nb Nb O O O O O O Li Li Li Li O O Li Li Li Li O O Li Li Li Li O O O O O O Nb Nb Nb Nb O O O O O O Li Li Li Li O O Li Li Li Li O O Li Li Li Li O O O O O O Nb Nb Nb Nb O O O O O O Li Li Li Li O O Li Li Li Li O O Li Li Li Li O O O O O O Nb Nb Nb Nb O O O O O O Li Li Li Li O O Li Li Ag F Ag Ag F Ag Ag F Ag Ag F Ag Ag F Ag Ag F Ag Ag F Ag Ag F Ag Ag F Ag Ag F Ag Ag F Ag Ag F Ag Ag F Ag Ag F Ag Ag F Ag Ag F Ag Ag F Ag Ag F Ag Ag F Ag Ag F Ag", "substrate_atoms": 160, "positions_from_the_learned_potential_A": [[7.3, 1.06, 7.0], [1.06, 7.3, 7.0], [3.27, 3.27, 6.89], [5.09, 5.08, 6.88], [7.44, 5.17, 6.98], [0.92, 3.19, 6.98], [5.17, 7.45, 6.98], [3.19, 0.91, 6.98], [1.2, 5.18, 6.95], [7.16, 3.18, 6.95], [5.18, 1.19, 6.94], [3.18, 7.16, 6.94], [7.32, 7.32, 7.13], [1.04, 1.03, 7.13], [5.29, 3.07, 7.22], [3.07, 5.29, 7.22], [1.19, 1.18, 8.97], [7.18, 7.17, 8.97], [3.14, 5.23, 9.07], [5.23, 3.13, 9.07], [3.05, 1.03, 9.13], [5.31, 7.33, 9.13], [7.32, 5.31, 9.13], [1.03, 3.05, 9.13], [5.06, 1.0, 9.15], [3.3, 7.36, 9.15], [7.36, 3.29, 9.15], [1.0, 5.06, 9.15], [7.41, 0.95, 9.2], [0.95, 7.4, 9.2], [3.16, 3.16, 9.32], [5.2, 5.2, 9.32], [3.16, 5.2, 11.08], [5.2, 3.16, 11.08], [7.41, 7.41, 11.12], [0.95, 0.95, 11.12], [3.29, 1.0, 11.17], [5.07, 7.36, 11.17], [1.0, 3.28, 11.17], [7.36, 5.07, 11.17], [5.32, 1.03, 11.2], [3.04, 7.33, 11.2], [1.03, 5.32, 11.2], [7.33, 3.04, 11.19], [3.15, 3.15, 11.3], [5.21, 5.21, 11.3], [1.18, 7.18, 11.34], [7.18, 1.18, 11.34], [5.36, 5.36, 13.16], [3.0, 3.0, 13.16], [7.33, 1.03, 13.2], [1.03, 7.33, 13.2], [7.22, 5.21, 13.31], [1.14, 3.15, 13.31], [3.15, 1.14, 13.31], [5.21, 7.22, 13.31], [0.89, 5.19, 13.33], [7.47, 3.17, 13.33], [3.17, 7.47, 13.33], [5.19, 0.89, 13.33], [3.23, 5.13, 13.39], [5.13, 3.23, 13.39], [7.35, 7.35, 13.45], [1.01, 1.01, 13.45], [7.35, 1.01, 15.23], [1.01, 7.35, 15.23], [3.23, 3.23, 15.29], [5.13, 5.13, 15.29], [7.47, 5.19, 15.35], [0.89, 3.17, 15.35], [5.19, 7.47, 15.35], [3.17, 0.89, 15.35], [1.14, 5.21, 15.37], [7.22, 3.15, 15.37], [5.21, 1.14, 15.37], [3.15, 7.22, 15.37], [7.33, 7.33, 15.48], [1.03, 1.03, 15.48], [5.36, 3.0, 15.52], [3.0, 5.36, 15.52], [1.18, 1.18, 17.34], [7.18, 7.18, 17.34], [3.15, 5.21, 17.38], [5.21, 3.15, 17.38], [3.04, 1.03, 17.49], [5.32, 7.33, 17.49], [7.33, 5.32, 17.49], [1.03, 3.04, 17.49], [5.07, 1.01, 17.51], [3.29, 7.35, 17.51], [7.35, 3.29, 17.51], [1.01, 5.07, 17.51], [7.41, 0.95, 17.57], [0.95, 7.41, 17.57], [3.17, 3.17, 17.63], [5.19, 5.19, 17.63], [3.17, 5.19, 19.41], [5.19, 3.17, 19.41], [7.41, 7.41, 19.47], [0.95, 0.95, 19.47], [3.29, 1.01, 19.53], [5.07, 7.35, 19.53], [1.01, 3.29, 19.53], [7.35, 5.07, 19.53], [5.32, 1.03, 19.55], [3.04, 7.33, 19.55], [1.03, 5.32, 19.55], [7.33, 3.04, 19.55], [3.15, 3.15, 19.66], [5.21, 5.21, 19.66], [1.18, 7.18, 19.7], [7.18, 1.18, 19.7], [5.36, 5.36, 21.52], [3.0, 3.0, 21.52], [7.33, 1.02, 21.56], [1.03, 7.33, 21.56], [7.22, 5.21, 21.67], [1.14, 3.15, 21.66], [3.14, 1.14, 21.67], [5.21, 7.22, 21.66], [0.9, 5.19, 21.7], [7.48, 3.18, 21.69], [3.17, 7.46, 21.7], [5.18, 0.88, 21.69], [3.23, 5.13, 21.74], [5.13, 3.23, 21.72], [7.35, 7.35, 21.81], [1.01, 1.01, 21.81], [7.35, 1.0, 23.61], [1.01, 7.35, 23.61], [3.24, 3.23, 23.64], [5.13, 5.12, 23.64], [7.45, 5.21, 23.7], [0.9, 3.14, 23.71], [5.22, 7.45, 23.72], [3.15, 0.91, 23.71], [1.15, 5.19, 23.72], [7.23, 3.15, 23.71], [5.21, 1.13, 23.71], [3.16, 7.21, 23.72], [7.29, 7.31, 23.85], [1.04, 1.07, 23.85], [5.36, 3.0, 23.86], [3.02, 5.34, 23.89], [1.17, 1.1, 25.72], [7.27, 7.19, 25.72], [3.12, 5.24, 25.77], [5.25, 3.11, 25.71], [3.04, 0.99, 25.82], [5.34, 7.38, 25.91], [7.37, 5.32, 25.82], [0.98, 3.02, 25.91], [5.07, 1.0, 25.72], [3.24, 7.4, 25.71], [7.36, 3.3, 25.72], [0.96, 5.11, 25.71], [7.43, 0.93, 25.94], [0.93, 7.43, 25.82], [3.27, 3.08, 26.18], [5.28, 5.09, 26.18], [4.26, 4.12, 39.03], [1.95, 4.35, 39.2], [6.13, 2.25, 38.1], [5.78, 4.7, 36.78], [3.38, 5.01, 36.33], [5.4, 0.89, 35.3], [4.86, 3.53, 34.4], [2.52, 3.72, 33.55], [6.51, 1.84, 32.81], [6.01, 4.45, 31.86], [3.83, 4.54, 30.85], [5.65, 0.63, 30.37], [5.17, 3.18, 29.27], [5.24, 5.21, 28.05], [6.88, 1.48, 28.02], [2.17, 2.03, 39.03], [8.22, 2.26, 39.2], [4.04, 0.16, 38.1], [3.69, 2.61, 36.78], [1.29, 2.92, 36.33], [3.31, 7.16, 35.3], [2.77, 1.44, 34.4], [0.43, 1.63, 33.55], [4.42, 8.11, 32.8], [3.92, 2.35, 31.86], [1.73, 2.44, 30.79], [3.54, 6.9, 30.38], [3.11, 1.08, 29.25], [3.16, 3.13, 28.04], [4.81, 7.66, 28.08], [0.08, 8.3, 39.03], [6.13, 0.17, 39.2], [1.95, 6.43, 38.1], [1.6, 0.52, 36.78], [7.56, 0.83, 36.33], [1.22, 5.07, 35.3], [0.68, 7.71, 34.4], [6.7, 7.9, 33.55], [2.33, 6.02, 32.82], [1.82, 0.26, 31.85], [8.04, 0.33, 30.72], [1.46, 4.82, 30.39], [1.04, 7.32, 29.18], [1.12, 0.99, 27.9], [2.79, 5.57, 28.03], [6.35, 6.21, 39.03], [4.04, 6.44, 39.2], [8.22, 4.34, 38.1], [7.87, 6.79, 36.78], [5.47, 7.1, 36.33], [7.49, 2.98, 35.3], [6.95, 5.62, 34.4], [4.61, 5.81, 33.55], [0.25, 3.93, 32.81], [8.1, 6.54, 31.85], [5.93, 6.64, 30.79], [7.72, 2.7, 30.38], [7.27, 5.24, 29.25], [7.38, 7.25, 27.9], [0.7, 3.54, 28.08]], "relaxed_positions_A": [[7.3, 1.06, 7.0], [1.06, 7.3, 7.0], [3.27, 3.27, 6.89], [5.09, 5.08, 6.88], [7.44, 5.17, 6.98], [0.92, 3.19, 6.98], [5.17, 7.45, 6.98], [3.19, 0.91, 6.98], [1.2, 5.18, 6.95], [7.16, 3.18, 6.95], [5.18, 1.19, 6.94], [3.18, 7.16, 6.94], [7.32, 7.32, 7.13], [1.04, 1.03, 7.13], [5.29, 3.07, 7.22], [3.07, 5.29, 7.22], [1.19, 1.18, 8.97], [7.18, 7.17, 8.97], [3.14, 5.23, 9.07], [5.23, 3.13, 9.07], [3.05, 1.03, 9.13], [5.31, 7.33, 9.13], [7.32, 5.31, 9.13], [1.03, 3.05, 9.13], [5.06, 1.0, 9.15], [3.3, 7.36, 9.15], [7.36, 3.29, 9.15], [1.0, 5.06, 9.15], [7.41, 0.95, 9.2], [0.95, 7.4, 9.2], [3.16, 3.16, 9.32], [5.2, 5.2, 9.32], [3.16, 5.2, 11.08], [5.2, 3.16, 11.08], [7.41, 7.41, 11.12], [0.95, 0.95, 11.12], [3.29, 1.0, 11.17], [5.07, 7.36, 11.17], [1.0, 3.28, 11.17], [7.36, 5.07, 11.17], [5.32, 1.03, 11.2], [3.04, 7.33, 11.2], [1.03, 5.32, 11.2], [7.33, 3.04, 11.19], [3.15, 3.15, 11.3], [5.21, 5.21, 11.3], [1.18, 7.18, 11.34], [7.18, 1.18, 11.34], [5.36, 5.36, 13.16], [3.0, 3.0, 13.16], [7.33, 1.03, 13.2], [1.03, 7.33, 13.2], [7.22, 5.21, 13.31], [1.14, 3.15, 13.31], [3.15, 1.14, 13.31], [5.21, 7.22, 13.31], [0.89, 5.19, 13.33], [7.47, 3.17, 13.33], [3.17, 7.47, 13.33], [5.19, 0.89, 13.33], [3.23, 5.13, 13.39], [5.13, 3.23, 13.39], [7.35, 7.35, 13.45], [1.01, 1.01, 13.45], [7.35, 1.01, 15.23], [1.01, 7.35, 15.23], [3.23, 3.23, 15.29], [5.13, 5.13, 15.29], [7.47, 5.19, 15.35], [0.89, 3.17, 15.35], [5.19, 7.47, 15.35], [3.17, 0.89, 15.35], [1.14, 5.21, 15.37], [7.22, 3.15, 15.37], [5.21, 1.14, 15.37], [3.15, 7.22, 15.37], [7.33, 7.33, 15.48], [1.03, 1.03, 15.48], [5.36, 3.0, 15.52], [3.0, 5.36, 15.52], [1.18, 1.18, 17.34], [7.18, 7.18, 17.34], [3.15, 5.21, 17.38], [5.21, 3.15, 17.38], [3.04, 1.03, 17.49], [5.32, 7.33, 17.49], [7.33, 5.32, 17.49], [1.03, 3.04, 17.49], [5.07, 1.01, 17.51], [3.29, 7.35, 17.51], [7.35, 3.29, 17.51], [1.01, 5.07, 17.51], [7.41, 0.95, 17.57], [0.95, 7.41, 17.57], [3.17, 3.17, 17.63], [5.19, 5.19, 17.63], [3.17, 5.19, 19.41], [5.19, 3.17, 19.41], [7.41, 7.41, 19.47], [0.95, 0.95, 19.47], [3.29, 1.01, 19.53], [5.07, 7.35, 19.53], [1.01, 3.29, 19.53], [7.35, 5.07, 19.53], [5.32, 1.03, 19.55], [3.04, 7.33, 19.55], [1.03, 5.32, 19.55], [7.33, 3.04, 19.55], [3.15, 3.15, 19.66], [5.21, 5.21, 19.66], [1.18, 7.18, 19.7], [7.18, 1.18, 19.7], [5.36, 5.36, 21.52], [3.0, 3.0, 21.52], [7.33, 1.03, 21.56], [1.03, 7.33, 21.57], [7.22, 5.21, 21.67], [1.14, 3.15, 21.67], [3.15, 1.14, 21.67], [5.21, 7.22, 21.67], [0.9, 5.19, 21.7], [7.48, 3.17, 21.69], [3.17, 7.46, 21.7], [5.19, 0.88, 21.69], [3.23, 5.13, 21.75], [5.13, 3.23, 21.73], [7.35, 7.35, 21.81], [1.01, 1.01, 21.81], [7.35, 1.01, 23.62], [1.02, 7.34, 23.61], [3.23, 3.22, 23.65], [5.14, 5.13, 23.65], [7.45, 5.21, 23.71], [0.91, 3.14, 23.72], [5.22, 7.45, 23.73], [3.15, 0.91, 23.71], [1.16, 5.2, 23.74], [7.23, 3.15, 23.72], [5.21, 1.13, 23.72], [3.16, 7.2, 23.74], [7.3, 7.31, 23.87], [1.05, 1.06, 23.87], [5.36, 3.0, 23.87], [3.03, 5.33, 23.89], [1.17, 1.09, 25.74], [7.27, 7.19, 25.74], [3.12, 5.24, 25.78], [5.25, 3.11, 25.73], [3.04, 0.99, 25.86], [5.35, 7.38, 25.92], [7.37, 5.32, 25.86], [0.98, 3.01, 25.92], [5.07, 1.0, 25.73], [3.25, 7.38, 25.73], [7.36, 3.29, 25.73], [0.98, 5.1, 25.73], [7.43, 0.93, 25.94], [0.93, 7.43, 25.88], [3.27, 3.08, 26.19], [5.28, 5.09, 26.19], [4.28, 4.1, 39.06], [1.97, 4.33, 39.23], [6.15, 2.23, 38.13], [5.8, 4.68, 36.81], [3.4, 4.99, 36.36], [5.42, 0.87, 35.33], [4.88, 3.51, 34.43], [2.53, 3.7, 33.58], [6.52, 1.84, 32.84], [6.02, 4.44, 31.88], [3.81, 4.55, 30.92], [5.64, 0.65, 30.4], [5.17, 3.19, 29.28], [5.2, 5.23, 28.07], [6.87, 1.49, 28.04], [2.19, 2.01, 39.06], [8.24, 2.24, 39.23], [4.06, 0.14, 38.13], [3.71, 2.59, 36.81], [1.31, 2.9, 36.36], [3.33, 7.14, 35.33], [2.79, 1.42, 34.43], [0.44, 1.61, 33.58], [4.43, 8.1, 32.83], [3.93, 2.35, 31.88], [1.73, 2.44, 30.88], [3.53, 6.91, 30.4], [3.11, 1.09, 29.25], [3.13, 3.15, 28.07], [4.83, 7.68, 28.1], [0.1, 8.28, 39.06], [6.15, 0.15, 39.23], [1.97, 6.41, 38.13], [1.62, 0.5, 36.81], [7.58, 0.81, 36.36], [1.24, 5.05, 35.33], [0.7, 7.69, 34.43], [6.71, 7.88, 33.58], [2.34, 6.02, 32.84], [1.84, 0.26, 31.87], [8.03, 0.33, 30.81], [1.45, 4.83, 30.4], [1.03, 7.33, 29.19], [1.08, 1.03, 27.94], [2.78, 5.58, 28.05], [6.37, 6.19, 39.06], [4.06, 6.42, 39.23], [8.24, 4.32, 38.13], [7.89, 6.77, 36.81], [5.49, 7.08, 36.36], [7.51, 2.96, 35.33], [6.97, 5.6, 34.43], [4.62, 5.79, 33.58], [0.25, 3.93, 32.83], [8.11, 6.53, 31.87], [5.92, 6.63, 30.88], [7.71, 2.72, 30.4], [7.27, 5.25, 29.25], [7.33, 7.28, 27.94], [0.68, 3.53, 28.1]], "largest_force_eV_per_A": 0.067}, "notes_on_the_results": {"warnings": ["In the joined cell, through much of the slab of Ag₂F, some distances between neighbours have changed by about 0.4 Å beyond any strain, so it may no longer have the structure that is named."]}, "run_times": ["structure search with the learned potential PET-MAD and D3 (220 atoms): 484 s on 16 vCPUs (AMD EPYC).", "r²SCAN+rVV10 potentials and edges of a bulk crystal in our DFT code (32 atoms): 9 s on 16 vCPUs (AMD EPYC).", "HSE06 band edges of a bulk crystal in our DFT code (32 atoms): 17 s on 60 vCPUs (AMD EPYC).", "r²SCAN+rVV10 relaxation of a slab in our DFT code, 3 runs (60 to 220 atoms): 96 to 966 s each on 16 vCPUs (AMD EPYC, Intel Xeon).", "r²SCAN+rVV10 single point of a slab in our DFT code, 3 runs (60 to 220 atoms): 61 to 536 s each on 16 vCPUs (AMD EPYC)."]}